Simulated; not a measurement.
{"material": "C2/c LuNbO₄(010) on Pbcn BiVO₄(010)", "family": "junctions of semiconductors and insulators", "design": {"substrate": "BiVO4 Pbcn", "film": "LuNbO4", "fit": 1}, "method": "One abrupt interface between two stoichiometric slabs in vacuum, at 0 K, with the film strained to the substrate. Indices are on the axes of each space group's standard setting. Each crystal was relaxed beforehand in r²SCAN+rVV10 in VASP. The learned potential PET-MAD ranked its faces and endings, and with D3 chose the arrangement, and but for magnetic metals and some other magnets set the film's thinning and inner displacements and each slab's far face, which DFT holds as they are. r²SCAN+rVV10 in our DFT code (PAW, 480 eV, dipole correction) relaxed up to 6 Å on each side of the interface, and the same atoms of each slab alone, for up to three pairs of endings. The values are those of the pair with the highest work of separation less the cost of its two cuts, which is the potential's less what the bare slabs gain in DFT. Band edges are those of the unstrained bulk crystals in HSE06, plus any spin–orbit shift from r²SCAN in VASP, lined up by the atoms' potentials in each slab's middle, and followed to the interface along any field there.", "check_against_measurements": {"summary": "The valence offsets were compared with published measurements on 103 pairs, whatever face was measured, and the conduction offsets on 40, many of them derived from measured gaps. They were 0.91 and 0.93 eV off (root mean square). Half of the valence offsets were within 0.38 eV, but 19 missed by over 1 eV, and the worst by 3.9 eV. Sorted afterwards, those with a face that is said to be made neutral by a partly filled plane, or with a warning of a field, did no better than predicting no change, and those with a gap of over 6 eV were about 1.2 eV off. The work and the dipole are unchecked. About a fifth of the library was added after this comparison: most of its magnets, ordered alloys and semimetals, every crystal of over 24 atoms, and those with Pr, Nd or a noble gas.", "properties": {"valence offset": {"bar": "missed, with a mean error in a change of 0.92 eV, against a bar of 0.35 and 1.76 for predicting no change", "least_change_taken_as_resolved": "0.95 eV"}, "conduction offset": {"bar": "missed, with a mean error in a change of 0.70 eV, against a bar of 0.35 and 1.42 for predicting no change", "least_change_taken_as_resolved": "0.95 eV"}}}, "warnings": ["The 4f electrons of Lu are held in the core, as for a trivalent atom, by pslibrary's PAW files with an added f projector that was set by agreement with VASP.", "Nothing tests how far the two crystals would react in time, or whether this interface could be grown. Other faces, endings or oxygen contents can give very different values."], "caution": "Some of these results are doubtful; see the notes after them.", "substrate": {"formula": "BiVO4", "space_group": "Pbcn", "lattice_lengths_A": [5.014, 11.925, 5.257], "face": "(010)", "cells_in_the_ending": 1, "outer_planes_before_relaxing": "O₂, BiV at 1.0 Å, O₂ at 1.9 Å, O₂ at 2.7 Å", "on_the_relaxed_bare_face": "each element's outermost atom lies at a depth of 0.0 Å for O, 0.9 Å for V and 1.0 Å for Bi", "hse06_gap_eV": 3.55, "r2scan_rvv10_gap_without_spin_orbit_coupling_eV": 2.7, "spin_orbit_coupling_included": true, "bare_ionisation_energy_eV": 8.14, "bare_electron_affinity_eV": 4.59}, "film": {"formula": "LuNbO4", "space_group": "C2/c", "lattice_lengths_A": [6.954, 10.71, 5.019], "face": "(010)", "cells_in_the_ending": 1, "outer_planes_before_relaxing": "O₂, LuNb at 1.0 Å, O₂ at 1.9 Å, O₂ at 2.6 Å", "on_the_relaxed_bare_face": "each element's outermost atom lies at a depth of 0.0 Å for O, 1.0 Å for Nb and 1.0 Å for Lu", "note": "The lattice lengths are the unstrained crystal's, and the bare levels the strained film's.", "hse06_gap_eV": 5.2, "r2scan_rvv10_gap_without_spin_orbit_coupling_eV": 4.1, "spin_orbit_coupling_included": true, "bare_ionisation_energy_eV": 8.59, "bare_electron_affinity_eV": 3.38}, "fit": "1 cell of LuNbO₄(010) on 1 of BiVO₄(010), with [001] along [100], in 26.4 Å² and 96 atoms; the film is strained by +4.6% and −2.5% in the plane and −0.4% along its normal", "values": {"valence_offset_eV": -0.25, "conduction_offset_eV": 1.41, "work_of_separation_J_per_m2": 1.59, "shortest_distance_across_A": 2.38, "interface_dipole_eV": 0.2, "alignment": "straddling (type I), with the lower conduction edge in BiVO₄ and the higher valence edge in BiVO₄"}, "standard_errors": {}, "definitions": {"valence_offset_eV": "The film's valence edge less the substrate's.", "conduction_offset_eV": "The film's conduction edge less the substrate's.", "work_of_separation_J_per_m2": "The energy to part the interface into two relaxed slabs, with the film still strained.", "shortest_distance_across_A": "The shortest distance between an atom of the substrate and one of the film.", "interface_dipole_eV": "How far joining raises the film's levels against the substrate's, from where a common vacuum level puts them."}, "search": ["the learned potential PET-MAD, with D3's dispersion, relaxed 32 placings, and has a work of separation of 1.52 J/m² for this one", "BiVO₄ ends, before relaxing and in one cell of its face, in O₂, BiV at 1.0 Å, O₂ at 1.9 Å, O₂ at 2.7 Å", "LuNbO₄ ends, before relaxing and in one cell of its face, in O₂, LuNb at 1.0 Å, O₂ at 1.9 Å, O₂ at 2.6 Å"], "other_endings": [], "bonding": "shortest distance across 2.38 Å (O–Bi, the film's atom first); contacts within 1.17 times their covalent radii and 0.7 Å of both atoms' shortest: O–Bi 7.6 per nm² at 2.38 Å, Lu–O 7.6 per nm² at 2.42 Å, Nb–O 7.6 per nm² at 2.68–2.69 Å", "structure": {"cell_A": [[5.014, 0.0, 0.0], [0.0, 5.257, 0.0], [0.0, 0.0, 57.6]], "symbols": "O O Bi V O O O O V Bi O O O O Bi V O O O O V Bi O O O O Bi V O O O O V Bi O O O O Bi V O O O O V Bi O O O O Lu Nb O O O O Nb Lu O O O O Lu Nb O O O O Nb Lu O O O O Lu Nb O O O O Nb Lu O O O O Lu Nb O O O O Nb Lu O O", "substrate_atoms": 48, "positions_from_the_learned_potential_A": [[3.27, 0.2, 6.79], [1.74, 2.43, 6.79], [0.0, 3.94, 7.76], [2.51, 1.31, 7.74], [3.79, 2.21, 8.65], [1.23, 0.42, 8.66], [1.2, 3.08, 9.51], [3.82, 4.8, 9.5], [2.51, 3.94, 10.34], [5.01, 1.32, 10.45], [1.79, 5.05, 11.38], [3.22, 2.84, 11.38], [0.74, 2.41, 12.73], [4.28, 0.21, 12.73], [2.51, 3.94, 13.63], [0.0, 1.31, 13.78], [1.28, 0.44, 14.64], [3.74, 2.19, 14.64], [3.74, 4.82, 15.44], [1.28, 3.07, 15.44], [0.0, 3.94, 16.3], [2.51, 1.31, 16.45], [4.28, 2.84, 17.35], [0.74, 5.04, 17.35], [3.24, 0.21, 18.7], [1.77, 2.41, 18.7], [0.0, 3.94, 19.59], [2.51, 1.31, 19.74], [3.79, 2.19, 20.6], [1.23, 0.44, 20.6], [1.23, 3.07, 21.41], [3.79, 4.82, 21.41], [2.51, 3.94, 22.26], [0.0, 1.31, 22.42], [1.77, 5.04, 23.31], [3.24, 2.84, 23.31], [0.74, 2.42, 24.64], [4.27, 0.21, 24.66], [2.53, 3.96, 25.49], [0.01, 1.32, 25.69], [1.33, 0.46, 26.47], [3.71, 2.2, 26.48], [3.94, 4.87, 27.41], [1.1, 3.05, 27.42], [0.01, 3.96, 28.4], [2.52, 1.33, 28.35], [3.95, 3.0, 29.37], [1.08, 4.92, 29.37], [1.12, 5.06, 50.81], [3.88, 2.87, 50.81], [2.51, 1.33, 49.84], [5.01, 3.96, 49.86], [3.94, 0.01, 48.94], [1.07, 2.65, 48.95], [3.53, 2.64, 48.16], [1.49, 0.03, 48.16], [2.51, 3.96, 47.28], [0.0, 1.34, 47.17], [1.24, 3.06, 46.25], [3.78, 4.87, 46.25], [3.79, 2.23, 45.46], [1.24, 0.44, 45.46], [0.0, 3.96, 44.53], [2.51, 1.33, 44.43], [1.49, 2.63, 43.5], [3.54, 0.04, 43.5], [1.03, 0.04, 42.83], [4.0, 2.63, 42.84], [0.0, 1.33, 41.91], [2.51, 3.96, 41.81], [3.74, 0.44, 40.87], [1.28, 2.23, 40.88], [1.28, 4.85, 40.13], [3.74, 3.07, 40.13], [2.51, 1.33, 39.19], [0.0, 3.96, 39.09], [4.0, 5.26, 38.17], [1.03, 2.67, 38.17], [3.54, 2.67, 37.5], [1.49, 5.26, 37.5], [2.51, 3.96, 36.58], [0.0, 1.33, 36.48], [1.23, 3.07, 35.54], [3.79, 4.85, 35.54], [3.79, 2.24, 34.77], [1.23, 0.43, 34.78], [0.01, 3.96, 33.82], [2.51, 1.33, 33.75], [1.57, 2.68, 32.85], [3.47, 5.25, 32.84], [0.97, 0.03, 32.1], [4.07, 2.65, 32.1], [0.01, 1.33, 31.13], [2.52, 3.96, 31.12], [3.67, 0.41, 30.22], [1.36, 2.26, 30.22]], "relaxed_positions_A": [[3.27, 0.2, 6.79], [1.74, 2.43, 6.79], [0.0, 3.94, 7.76], [2.51, 1.31, 7.74], [3.79, 2.21, 8.65], [1.23, 0.42, 8.66], [1.2, 3.08, 9.51], [3.82, 4.8, 9.5], [2.51, 3.94, 10.34], [5.01, 1.32, 10.45], [1.79, 5.05, 11.38], [3.22, 2.84, 11.38], [0.74, 2.41, 12.73], [4.28, 0.21, 12.73], [2.51, 3.94, 13.63], [0.0, 1.31, 13.78], [1.28, 0.44, 14.64], [3.74, 2.19, 14.64], [3.74, 4.82, 15.44], [1.28, 3.07, 15.44], [0.0, 3.94, 16.3], [2.51, 1.31, 16.45], [4.28, 2.84, 17.35], [0.74, 5.04, 17.35], [3.24, 0.21, 18.7], [1.77, 2.41, 18.7], [0.0, 3.94, 19.59], [2.51, 1.31, 19.74], [3.79, 2.19, 20.6], [1.23, 0.44, 20.6], [1.23, 3.07, 21.41], [3.79, 4.82, 21.41], [2.51, 3.94, 22.26], [0.0, 1.31, 22.42], [1.77, 5.04, 23.31], [3.24, 2.84, 23.31], [0.74, 2.42, 24.63], [4.27, 0.21, 24.64], [2.53, 3.97, 25.5], [0.01, 1.32, 25.68], [1.33, 0.46, 26.47], [3.71, 2.2, 26.47], [3.95, 4.87, 27.41], [1.08, 3.04, 27.42], [0.01, 3.96, 28.41], [2.51, 1.33, 28.36], [3.92, 3.02, 29.37], [1.11, 4.9, 29.37], [1.13, 5.05, 50.75], [3.88, 2.87, 50.75], [2.51, 1.33, 49.77], [5.02, 3.96, 49.79], [3.95, 0.01, 48.88], [1.08, 2.65, 48.89], [3.53, 2.63, 48.09], [1.49, 0.03, 48.09], [2.51, 3.96, 47.22], [0.01, 1.33, 47.1], [1.24, 3.06, 46.19], [3.79, 4.86, 46.19], [3.79, 2.22, 45.4], [1.24, 0.44, 45.4], [0.01, 3.96, 44.46], [2.52, 1.33, 44.36], [1.5, 2.63, 43.44], [3.54, 0.04, 43.44], [1.03, 0.04, 42.77], [4.0, 2.63, 42.77], [0.01, 1.33, 41.85], [2.52, 3.96, 41.75], [3.75, 0.44, 40.81], [1.28, 2.22, 40.81], [1.28, 4.85, 40.06], [3.75, 3.07, 40.06], [2.52, 1.33, 39.13], [0.01, 3.96, 39.03], [4.0, 5.25, 38.1], [1.03, 2.67, 38.1], [3.54, 2.67, 37.44], [1.5, 5.25, 37.44], [2.52, 3.96, 36.51], [0.01, 1.33, 36.41], [1.24, 3.07, 35.48], [3.79, 4.85, 35.48], [3.8, 2.24, 34.73], [1.23, 0.42, 34.73], [0.01, 3.96, 33.79], [2.52, 1.33, 33.72], [1.55, 2.67, 32.8], [3.48, 5.25, 32.8], [0.98, 0.01, 32.08], [4.05, 2.66, 32.08], [0.01, 1.33, 31.14], [2.51, 3.96, 31.11], [3.69, 0.4, 30.2], [1.34, 2.26, 30.2]], "largest_force_eV_per_A": 0.014}, "notes_on_the_results": {"known_limit": "Where our DFT code holds a lanthanide's 4f shell in the core, it uses pslibrary's PAW files with an added f projector. That projector was set by agreement with VASP, so a repeat in VASP isn't wholly independent. Pbcn BiVO₄'s gap here, which adds spin–orbit shifts from r²SCAN in VASP to HSE06's edges at a set of k-points, is probably wider than HSE06's own. ", "warnings": ["In the slab of LuNbO₄, the elements' potentials have shifted from the bulk's by amounts that differ by 0.28 eV, and their mean places its edges."]}, "run_times": ["structure search with the learned potential PET-MAD and D3 (96 atoms): 195 s on 16 vCPUs (AMD EPYC).", "r²SCAN+rVV10 potentials and edges of a bulk crystal in our DFT code (24 atoms): 9 s on 16 vCPUs (AMD EPYC).", "HSE06 band edges of a bulk crystal in our DFT code (24 atoms): 12 s on 60 vCPUs (AMD EPYC).", "r²SCAN+rVV10 potentials and edges of a bulk crystal in our DFT code (12 atoms): 8 s on 16 vCPUs (AMD EPYC).", "HSE06 band edges of a bulk crystal in our DFT code (12 atoms): 42 s on 16 vCPUs (AMD EPYC).", "r²SCAN+rVV10 relaxation of a slab in our DFT code, 2 runs (48 to 96 atoms): 243 to 1,843 s each on 16 vCPUs (Intel Xeon).", "r²SCAN+rVV10 single point of a slab in our DFT code, 2 runs (48 to 96 atoms): 72 to 458 s each on 16 vCPUs (Intel Xeon).", "r²SCAN+rVV10 relaxation of a slab in our DFT code (48 atoms): 85 s on 16 vCPUs (Intel Xeon).", "r²SCAN+rVV10 single point of a slab in our DFT code (48 atoms): 32 s on 16 vCPUs (Intel Xeon)."]}